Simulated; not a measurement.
{"material": "Fm-3m Ca(111) on I-42d CdSiAs₂(110)", "family": "metals on semiconductors and insulators", "design": {"substrate": "CdSiAs2", "film": "Ca", "fit": 1}, "method": "One abrupt interface between two stoichiometric slabs in vacuum, at 0 K, with the film strained to the substrate. Indices are on the axes of each space group's standard setting. Each crystal was relaxed beforehand in r²SCAN+rVV10 in VASP. The learned potential PET-MAD ranked its faces and endings, and with D3 chose the arrangement, and but for magnetic metals and some other magnets set the film's thinning and inner displacements and each slab's far face, which DFT holds as they are. r²SCAN+rVV10 in our DFT code (PAW, 480 eV, dipole correction) relaxed up to 6 Å on each side of the interface, and the same atoms of each slab alone, for up to three pairs of endings. The values are those of the pair with the highest work of separation less the cost of its two cuts, which is the potential's less what the bare slabs gain in DFT. Band edges are those of the unstrained bulk crystals in HSE06, plus any spin–orbit shift from r²SCAN in VASP, lined up by the atoms' potentials in each slab's middle, and followed to the interface along any field there.", "check_against_measurements": {"summary": "The barriers were compared with published measurements on 249 pairs, whatever face was measured and with a pair's two barriers related by its measured gap, and were 0.45 eV off for electrons and 0.53 for holes (root mean square), with the largest misses on wide gaps. Their differences between two substrates under one metal beat predicting none, though for electrons only narrowly without the gaps of over 5 eV, but those between two metals on one substrate didn't: they were 0.44 eV off against 0.38, though 70% of those measured at 0.2 eV or more had the right sign. The works were compared with those of 62 pairs, mostly from liquid drops on ceramics or glass and then raised by 28% (the median by which the solid metals' calculated surface energies exceed their liquids' measured surface tensions), and were 0.76 J/m² too high on average, most of all on nitrides, SiC and diamond, and their differences were worse than predicting none (1.04 against 0.54 J/m²). The dipole is unchecked. Where two metals' barriers were calculated to differ by 0.65 eV or more, the measured difference was typically a third of that, so a ranking of metals is the calculation's, and may not hold in real contacts. The 25 electron barriers that were calculated at 0.6 eV or less, with 1.5 eV or more for holes, were 0.5 eV too low on average. About a fifth of the library was added after this comparison: most of its magnets, ordered alloys and semimetals, every crystal of over 24 atoms, and those with Pr, Nd or a noble gas. Eleven electron barriers with those metals, seven of them Cr's, were then 0.77 eV off, or 0.43 without Cr on BN, which was 2.2 eV too low. Three more were stopped unfinished.", "properties": {"electron barrier": {"bar": "missed, with an error in a change of substrate of 0.63 eV, against a bar of 0.40 and 1.31 for predicting no change", "least_change_taken_as_resolved": "0.65 eV"}, "hole barrier": {"bar": "missed, with an error in a change of substrate of 0.80 eV, against a bar of 0.40 and 1.71 for predicting no change", "least_change_taken_as_resolved": "0.8 eV"}}, "failed": {"a barrier's change between two metals on one substrate": "an error of 0.44 eV, against a bar of 0.40 and 0.38 for predicting no change", "work of separation": "an error in a change of 1.04 J/m², against a bar of 0.45 and 0.54 for predicting no change"}}, "known_limit": "Against measurements of liquid metals on crystals with a gap, this method's works of separation did worse than predicting no change. They are those of ideal, clean faces, and can be many times the measured ones, above all on diamond, SiC and nitrides. Our DFT code often warns that a k-mesh, which is shifted off Γ, lacks the crystal's symmetry. For 107 bulk crystals with that warning, the HSE06 gaps were within 0.1 eV of VASP's. Its effect on the slabs is untested.", "warnings": ["Nothing tests how far the two crystals would react in time, or whether this interface could be grown. Other faces, endings or oxygen contents can give very different values."], "caution": "Some of these results are doubtful; see the notes after them.", "substrate": {"formula": "CdSiAs2", "space_group": "I-42d", "lattice_lengths_A": [5.9, 5.9, 10.918], "face": "(110)", "cells_in_the_ending": 1, "outer_planes_before_relaxing": "CdSiAs, As at 0.3 Å, CdSiAs at 2.2 Å, As at 2.4 Å", "on_the_relaxed_bare_face": "each element's outermost atom lies at a depth of 0.0 Å for As, 0.9 Å for Cd and 1.0 Å for Si", "hse06_gap_eV": 1.45, "r2scan_rvv10_gap_without_spin_orbit_coupling_eV": 1.13, "spin_orbit_coupling_included": true, "bare_ionisation_energy_eV": 5.32, "bare_electron_affinity_eV": 3.86}, "film": {"formula": "Ca", "space_group": "Fm-3m", "lattice_lengths_A": [5.555, 5.555, 5.555], "face": "(111)", "cells_in_the_ending": 1, "outer_planes_before_relaxing": "Ca, Ca at 3.2 Å", "note": "The lattice lengths are the unstrained crystal's, and the bare levels the strained film's.", "bare_work_function_eV": 3.17}, "fit": "7 cells of Ca(111) on 2 of CdSiAs₂(110), with [1-21] along [1-11], in 91.1 Å² and 116 atoms; the film is strained by +1.1% and −3.6% in the plane and +0.3% along its normal", "values": {"electron_barrier_eV": 0.52, "hole_barrier_eV": 0.93, "work_of_separation_J_per_m2": 1.78, "shortest_distance_across_A": 2.77, "interface_dipole_eV": -1.21}, "standard_errors": {}, "definitions": {"electron_barrier_eV": "The substrate's conduction edge less the Fermi level.", "hole_barrier_eV": "The Fermi level less the substrate's valence edge.", "work_of_separation_J_per_m2": "The energy to part the interface into two relaxed slabs, with the film still strained.", "shortest_distance_across_A": "The shortest distance between an atom of the substrate and one of the film.", "interface_dipole_eV": "How far joining raises the film's levels against the substrate's, from where a common vacuum level puts them."}, "search": ["the learned potential PET-MAD, with D3's dispersion, relaxed 32 placings, and has a work of separation of 1.70 J/m² for this one", "CdSiAs₂ ends, before relaxing and in one cell of its face, in CdSiAs, As at 0.3 Å, CdSiAs at 2.2 Å, As at 2.4 Å"], "other_endings": [], "bonding": "shortest distance across 2.77 Å (Ca–As, the film's atom first); contacts within 1.17 times their covalent radii and 0.7 Å of both atoms' shortest: Ca–As 13.2 per nm² at 2.77–3.31 Å, Ca–Si 5.5 per nm² at 2.99–3.26 Å, Ca–Cd 6.6 per nm² at 3.04–3.24 Å", "structure": {"cell_A": [[6.871, 0.0, 0.0], [3.262, 13.259, 0.0], [0.0, 0.0, 48.0]], "symbols": "As Cd Si As As Cd Si As As Cd Si As As Cd Si As As Cd Si As As Cd Si As As Cd Si As As Cd Si As As Cd Si As As Cd Si As As Cd Si As As Cd Si As As Cd Si As As Cd Si As As Cd Si As As Cd Si As As Cd Si As As Cd Si As As Cd Si As As Cd Si As As Cd Si As As Cd Si As Ca Ca Ca Ca Ca Ca Ca Ca Ca Ca Ca Ca Ca Ca Ca Ca Ca Ca Ca Ca Ca Ca Ca Ca Ca Ca Ca Ca", "substrate_atoms": 88, "positions_from_the_learned_potential_A": [[2.68, 6.02, 7.38], [2.22, 3.59, 8.27], [6.37, 0.14, 8.33], [6.68, 2.44, 7.87], [6.08, 5.72, 9.76], [1.73, 6.61, 9.85], [5.93, 3.35, 9.92], [3.7, 2.6, 10.18], [7.12, 2.64, 11.87], [0.02, 0.02, 12.05], [2.5, 3.31, 12.06], [2.62, 5.67, 12.19], [3.52, 2.35, 13.96], [5.97, 3.31, 14.13], [3.44, -0.0, 14.13], [6.25, 5.93, 14.29], [2.82, 5.93, 16.04], [2.53, 3.31, 16.21], [0.0, -0.0, 16.21], [6.95, 2.35, 16.38], [6.05, 5.67, 18.13], [3.44, -0.0, 18.3], [5.97, 3.31, 18.3], [3.72, 2.62, 18.47], [7.16, 2.62, 20.22], [0.0, -0.0, 20.38], [2.53, 3.31, 20.38], [2.61, 5.67, 20.55], [3.52, 2.35, 22.3], [5.97, 3.31, 22.47], [3.44, -0.0, 22.47], [6.25, 5.93, 22.64], [2.82, 5.91, 24.37], [2.47, 3.29, 24.52], [3.29, 13.25, 24.57], [6.89, 2.35, 24.73], [6.01, 5.7, 26.4], [8.49, 6.68, 26.57], [5.79, 3.36, 26.56], [3.52, 2.69, 26.89], [6.87, 2.8, 28.56], [3.75, 13.23, 28.93], [2.24, 3.58, 28.86], [2.04, 5.93, 29.07], [7.74, 12.64, 7.38], [7.28, 10.22, 8.27], [4.56, 6.77, 8.33], [4.88, 9.07, 7.87], [4.27, 12.35, 9.76], [6.8, 13.24, 9.85], [4.13, 9.98, 9.92], [8.77, 9.23, 10.18], [5.32, 9.27, 11.87], [5.08, 6.65, 12.05], [7.57, 9.94, 12.06], [7.69, 12.3, 12.19], [8.58, 8.98, 13.96], [4.16, 9.94, 14.13], [1.63, 6.63, 14.13], [4.45, 12.56, 14.29], [7.88, 12.56, 16.04], [7.6, 9.94, 16.21], [5.07, 6.63, 16.21], [5.15, 8.98, 16.38], [4.24, 12.3, 18.13], [1.63, 6.63, 18.3], [4.16, 9.94, 18.3], [8.79, 9.25, 18.47], [5.35, 9.25, 20.22], [5.07, 6.63, 20.38], [7.6, 9.94, 20.38], [7.68, 12.3, 20.55], [8.58, 8.98, 22.3], [4.16, 9.94, 22.47], [1.63, 6.63, 22.47], [4.45, 12.56, 22.64], [7.9, 12.57, 24.39], [7.64, 9.95, 24.57], [5.04, 6.67, 24.5], [5.19, 9.01, 24.74], [4.31, 12.3, 26.49], [6.76, 13.25, 26.64], [4.26, 9.94, 26.7], [8.87, 9.26, 26.83], [5.44, 9.33, 28.72], [4.91, 6.16, 28.73], [7.84, 9.86, 28.91], [7.84, 12.23, 28.87], [3.71, 8.06, 40.62], [5.92, 4.24, 37.5], [4.74, 6.17, 34.38], [6.84, 7.26, 30.81], [7.17, 6.17, 40.62], [2.51, 2.34, 37.5], [1.23, 4.27, 34.35], [3.69, 4.77, 31.26], [7.22, 2.38, 40.62], [5.82, 11.81, 37.5], [1.2, 0.3, 34.34], [4.34, 1.62, 29.61], [3.76, 4.28, 40.62], [5.97, 0.45, 37.5], [4.63, 2.21, 33.98], [0.87, 2.18, 31.23], [3.66, 11.85, 40.62], [5.87, 8.02, 37.5], [4.59, 9.84, 34.15], [5.78, 11.54, 30.85], [3.81, 0.49, 40.62], [9.28, 9.92, 37.5], [7.87, 11.75, 34.55], [9.24, 11.73, 31.33], [7.12, 9.96, 40.62], [2.46, 6.13, 37.5], [8.17, 8.07, 34.24], [3.31, 8.31, 30.43]], "relaxed_positions_A": [[2.68, 6.02, 7.38], [2.22, 3.59, 8.27], [6.37, 0.14, 8.33], [6.68, 2.44, 7.87], [6.08, 5.72, 9.76], [1.73, 6.61, 9.85], [5.93, 3.35, 9.92], [3.7, 2.6, 10.18], [7.12, 2.64, 11.87], [0.02, 0.02, 12.05], [2.5, 3.31, 12.06], [2.62, 5.67, 12.19], [3.52, 2.35, 13.96], [5.97, 3.31, 14.13], [3.44, 0.0, 14.13], [6.25, 5.93, 14.29], [2.82, 5.93, 16.04], [2.53, 3.31, 16.21], [0.0, 0.0, 16.21], [6.95, 2.35, 16.38], [6.05, 5.67, 18.13], [3.44, 0.0, 18.3], [5.97, 3.31, 18.3], [3.72, 2.62, 18.47], [7.16, 2.62, 20.22], [0.0, 0.0, 20.38], [2.53, 3.31, 20.38], [2.61, 5.67, 20.55], [3.52, 2.35, 22.3], [5.97, 3.31, 22.47], [3.44, 0.0, 22.47], [6.25, 5.93, 22.64], [2.81, 5.9, 24.36], [2.45, 3.28, 24.53], [3.29, 13.24, 24.58], [6.87, 2.34, 24.74], [5.99, 5.69, 26.43], [8.5, 6.64, 26.58], [5.78, 3.35, 26.59], [3.51, 2.68, 26.9], [6.9, 2.74, 28.55], [3.78, 13.23, 28.95], [2.25, 3.59, 28.83], [2.03, 5.93, 29.09], [7.74, 12.64, 7.38], [7.28, 10.22, 8.27], [4.56, 6.77, 8.33], [4.88, 9.07, 7.87], [4.27, 12.35, 9.76], [6.8, 13.24, 9.85], [4.13, 9.98, 9.92], [8.77, 9.23, 10.18], [5.32, 9.27, 11.87], [5.08, 6.65, 12.05], [7.57, 9.94, 12.06], [7.69, 12.3, 12.19], [8.58, 8.98, 13.96], [4.16, 9.94, 14.13], [1.63, 6.63, 14.13], [4.45, 12.56, 14.29], [7.88, 12.56, 16.04], [7.6, 9.94, 16.21], [5.07, 6.63, 16.21], [5.15, 8.98, 16.38], [4.24, 12.3, 18.13], [1.63, 6.63, 18.3], [4.16, 9.94, 18.3], [8.79, 9.25, 18.47], [5.35, 9.25, 20.22], [5.07, 6.63, 20.38], [7.6, 9.94, 20.38], [7.68, 12.3, 20.55], [8.58, 8.98, 22.3], [4.16, 9.94, 22.47], [1.63, 6.63, 22.47], [4.45, 12.56, 22.64], [7.9, 12.57, 24.39], [7.64, 9.95, 24.57], [5.04, 6.65, 24.52], [5.18, 9.0, 24.72], [4.3, 12.3, 26.5], [6.78, 13.22, 26.67], [4.26, 9.94, 26.68], [8.88, 9.23, 26.79], [5.48, 9.28, 28.64], [4.95, 6.19, 28.79], [7.85, 9.83, 28.85], [7.91, 12.21, 28.88], [3.72, 8.09, 40.69], [5.92, 4.26, 37.57], [4.76, 6.17, 34.44], [6.9, 7.27, 30.86], [7.18, 6.19, 40.69], [2.51, 2.37, 37.57], [1.24, 4.28, 34.4], [3.65, 4.84, 31.27], [7.22, 2.41, 40.69], [5.82, 11.84, 37.57], [1.24, 0.32, 34.39], [4.34, 1.6, 29.63], [3.76, 4.3, 40.69], [5.97, 0.47, 37.57], [4.66, 2.21, 34.01], [0.88, 2.22, 31.24], [3.67, 11.88, 40.69], [5.87, 8.05, 37.57], [4.63, 9.85, 34.17], [5.79, 11.47, 30.79], [3.81, 0.51, 40.69], [9.28, 9.94, 37.57], [7.9, 11.77, 34.64], [9.23, 11.82, 31.41], [7.13, 9.98, 40.69], [2.46, 6.15, 37.57], [8.21, 8.08, 34.28], [3.35, 8.33, 30.41]], "largest_force_eV_per_A": 0.011}, "notes_on_the_results": {"warnings": ["The joined cell has rearranged, moving an atom of Ca in Ca by 2.1 Å, and another search could end elsewhere."]}, "run_times": ["structure search with the learned potential PET-MAD and D3 (116 atoms): 202 s on 16 vCPUs (Intel Xeon).", "r²SCAN+rVV10 potentials and edges of a bulk crystal in our DFT code (8 atoms): 9 s on 16 vCPUs (Intel Xeon).", "HSE06 band edges of a bulk crystal in our DFT code (8 atoms): 12 s on 16 vCPUs (AMD EPYC).", "r²SCAN+rVV10 relaxation of a slab in our DFT code, 2 runs (88 to 116 atoms): 142 to 506 s each on 16 vCPUs (AMD EPYC).", "r²SCAN+rVV10 single point of a slab in our DFT code (116 atoms): 193 s on 60 vCPUs (AMD EPYC).", "r²SCAN+rVV10 single point of a slab in our DFT code (88 atoms): 215 s on 16 vCPUs (AMD EPYC).", "r²SCAN+rVV10 relaxation of a slab in our DFT code (28 atoms): 144 s on 16 vCPUs (Intel Xeon).", "r²SCAN+rVV10 single point of a slab in our DFT code (28 atoms): 121 s on 16 vCPUs (AMD EPYC)."]}